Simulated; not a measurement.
{"material": "P-6m2 WC(10-10) on Fdd2 PdF₄(010)", "family": "metals on semiconductors and insulators", "design": {"substrate": "PdF4", "film": "WC", "fit": 1}, "method": "One abrupt interface between two stoichiometric slabs in vacuum, at 0 K, with the film strained to the substrate. Each crystal was relaxed beforehand in r²SCAN+rVV10 in VASP. The learned potential PET-MAD ranked its faces and endings, and with D3 chose the arrangement, and but for a ferromagnet set the film's thinning and inner displacements and each slab's far face, which DFT holds as they are. r²SCAN+rVV10 in our DFT code (PAW, 480 eV, dipole correction) relaxed up to 6 Å on each side of the interface, and the same atoms of each slab alone, for up to three pairs of endings. The values are those of the pair with the highest work of separation less what its two cuts cost in the potential. Band edges are those of the unstrained bulk crystals in HSE06, plus any spin–orbit shift from r²SCAN in VASP, lined up by the atoms' potentials in each slab's middle, and followed to the interface along any field there.", "check_against_measurements": {"summary": "The barriers were compared with published measurements on 249 pairs, whatever face was measured and with a pair's two barriers related by its measured gap, and were 0.45 eV off for electrons and 0.53 for holes (root mean square), with the largest misses on wide gaps. Their differences between two substrates under one metal beat predicting none, though for electrons only narrowly without the gaps of over 5 eV, but those between two metals on one substrate didn't: they were 0.44 eV off against 0.38, though 70% of those measured at 0.2 eV or more had the right sign. The works were compared with those of 62 pairs, mostly from liquid drops on ceramics or glass and then raised by 28% (the median by which the solid metals' calculated surface energies exceed their liquids' measured surface tensions), and were 0.76 J/m² too high on average, most of all on nitrides, SiC and diamond, and their differences were worse than predicting none (1.04 against 0.54 J/m²). The dipole is unchecked. Where two metals' barriers were calculated to differ by 0.65 eV or more, the measured difference was typically a third of that, so a ranking of metals is the calculation's, and may not hold in real contacts. The 25 electron barriers that were calculated at 0.6 eV or less, with 1.5 eV or more for holes, were 0.5 eV too low on average. About a fifth of the library was added after this comparison: most of its magnets, ordered alloys and semimetals, every crystal of over 24 atoms, and those with Pr, Nd or a noble gas. Eleven electron barriers with those metals, seven of them Cr's, were then 0.77 eV off, or 0.43 without Cr on BN, which was 2.2 eV too low. Three more were stopped unfinished.", "properties": {"electron barrier": {"bar": "missed, with an error in a change of substrate of 0.63 eV, against a bar of 0.40 and 1.31 for predicting no change", "least_change_taken_as_resolved": "0.65 eV"}, "hole barrier": {"bar": "missed, with an error in a change of substrate of 0.80 eV, against a bar of 0.40 and 1.71 for predicting no change", "least_change_taken_as_resolved": "0.8 eV"}}, "failed": {"a barrier's change between two metals on one substrate": "an error of 0.44 eV, against a bar of 0.40 and 0.38 for predicting no change", "work of separation": "an error in a change of 1.04 J/m², against a bar of 0.45 and 0.54 for predicting no change"}}, "warnings": ["Nothing tests whether the two crystals would react, or whether this interface could be grown. Other faces, endings or oxygen contents can give very different values."], "caution": "Some of these results are doubtful; see the notes after them.", "substrate": {"formula": "PdF4", "space_group": "Fdd2", "lattice_lengths_A": [9.1, 9.437, 5.586], "face": "(010)", "cells_in_the_ending": 1, "outer_planes_before_relaxing": "F, F at 0.7 Å, Pd at 1.5 Å, F₂ at 2.4 Å", "hse06_gap_eV": 2.96, "spin_orbit_coupling_included": true, "bare_ionisation_energy_eV": 12.17, "bare_electron_affinity_eV": 9.21}, "film": {"formula": "WC", "space_group": "P-6m2", "lattice_lengths_A": [2.905, 2.905, 2.833], "face": "(10-10)", "cells_in_the_ending": 1, "outer_planes_before_relaxing": "C, W at 0.8 Å, C at 2.5 Å", "bare_work_function_eV": 5.38}, "fit": "6 cells of WC(10-10) on 2 of PdF₄(010), with [0001] along [001], in 50.8 Å² and 160 atoms; the film is strained by +4.4% and −1.4% in the plane and −0.8% along its normal", "values": {"electron_barrier_eV": 0.98, "hole_barrier_eV": 1.98, "work_of_separation_J_per_m2": 2.56, "shortest_distance_across_A": 1.37, "interface_dipole_eV": -4.81}, "standard_errors": {}, "definitions": {"electron_barrier_eV": "The substrate's conduction edge less the Fermi level.", "hole_barrier_eV": "The Fermi level less the substrate's valence edge.", "work_of_separation_J_per_m2": "The energy to part the interface into two relaxed slabs, with the film still strained.", "shortest_distance_across_A": "The shortest distance between an atom of the substrate and one of the film.", "interface_dipole_eV": "How far joining raises the film's levels against the substrate's, from where a common vacuum level puts them."}, "search": ["the learned potential PET-MAD, with D3's dispersion, relaxed 32 placings, and has a work of separation of 2.46 J/m² for this one", "PdF₄ ends, before relaxing and in one cell of its face, in F, F at 0.7 Å, Pd at 1.5 Å, F₂ at 2.4 Å", "WC ends, before relaxing and in one cell of its face, in C, W at 0.8 Å, C at 2.5 Å"], "other_endings": [], "bonding": "shortest distance across 1.37 Å (C–F, the film's atom first); contacts within 1.17 times their covalent radii and 0.7 Å of both atoms' shortest: C–F 3.9 per nm² at 1.37–1.40 Å, W–F 7.9 per nm² at 2.07–2.17 Å", "structure": {"cell_A": [[-2.923, 4.761, 0.0], [-7.755, -4.761, 0.0], [0.0, 0.0, 50.4]], "symbols": "F F Pd F F F F Pd F F F F Pd F F F F Pd F F F F Pd F F F F Pd F F F F Pd F F F F Pd F F F F Pd F F F F Pd F F F F Pd F F F F Pd F F F F Pd F F F F Pd F F F F Pd F F F F Pd F F F F Pd F F F F Pd F F F F Pd F F F F Pd F F W C W C W C W C W C W C W C W C W C W C W C W C W C W C W C W C W C W C W C W C W C W C W C W C W C W C W C W C W C W C", "substrate_atoms": 100, "positions_from_the_learned_potential_A": [[-8.24, -2.19, 7.19], [-3.05, 2.54, 7.82], [-1.48, 2.27, 8.72], [-9.04, -0.76, 9.29], [-7.53, -3.07, 9.62], [-2.49, 1.7, 10.33], [-6.31, -0.71, 10.25], [-6.57, -2.32, 11.12], [-8.16, -1.75, 11.88], [-4.31, 0.63, 11.99], [-3.1, 3.02, 12.65], [-1.6, 0.6, 12.67], [-7.8, -4.69, 13.5], [-7.56, -3.05, 14.34], [-9.04, -0.64, 14.35], [-6.37, -0.64, 15.02], [-2.47, 1.71, 15.03], [-2.71, 0.07, 15.86], [-4.28, 0.6, 16.7], [-8.18, -1.75, 16.71], [-1.63, 0.63, 17.38], [-3.07, 2.98, 17.39], [-1.5, 2.45, 18.22], [-9.02, -0.67, 19.06], [-7.58, -3.02, 19.07], [-2.5, 1.74, 19.74], [-6.35, -0.67, 19.75], [-6.59, -2.31, 20.58], [-8.16, -1.78, 21.42], [-4.3, 0.63, 21.43], [-3.09, 3.01, 22.1], [-1.61, 0.6, 22.11], [-7.8, -4.69, 22.94], [-7.56, -3.05, 23.78], [-9.04, -0.64, 23.79], [-6.37, -0.64, 24.46], [-2.47, 1.71, 24.47], [-2.71, 0.07, 25.3], [-4.27, 0.6, 26.13], [-8.23, -1.75, 26.12], [-1.72, 0.73, 26.88], [-3.18, 3.12, 26.9], [-1.58, 2.56, 27.66], [-8.98, -0.45, 28.49], [-7.54, -2.71, 28.41], [-2.68, 2.23, 29.27], [-7.4, -2.48, 31.17], [-6.63, -3.78, 29.76], [-3.27, 4.47, 31.21], [-5.58, 3.1, 31.18], [-5.83, 2.57, 7.19], [-5.47, -2.22, 7.82], [-6.82, 2.27, 8.72], [-3.7, -0.76, 9.29], [-5.12, 1.69, 9.62], [-7.83, 1.7, 10.33], [-3.9, 4.05, 10.25], [-4.16, 2.44, 11.12], [-5.74, 3.01, 11.88], [-9.65, 0.63, 11.99], [-5.52, -1.74, 12.65], [-6.93, 0.6, 12.67], [-5.38, 0.07, 13.5], [-5.14, 1.71, 14.34], [-3.7, -0.64, 14.35], [-3.96, 4.12, 15.02], [-7.81, 1.71, 15.03], [-8.05, 0.07, 15.86], [-9.62, 0.6, 16.7], [-5.76, 3.01, 16.71], [-6.97, 0.63, 17.38], [-5.49, -1.78, 17.39], [-3.92, -2.31, 18.22], [-3.68, -0.67, 19.06], [-5.16, 1.74, 19.07], [-7.83, 1.74, 19.74], [-3.93, 4.09, 19.75], [-4.17, 2.45, 20.58], [-5.74, 2.98, 21.42], [-9.64, 0.63, 21.43], [-5.51, -1.75, 22.1], [-6.95, 0.6, 22.11], [-5.38, 0.07, 22.94], [-5.14, 1.71, 23.78], [-3.7, -0.64, 23.79], [-3.96, 4.12, 24.46], [-7.81, 1.71, 24.47], [-8.05, 0.07, 25.3], [-9.6, 0.64, 26.14], [-5.72, 2.98, 26.15], [-7.01, 0.58, 26.86], [-5.24, -1.65, 27.24], [-6.59, 2.3, 27.79], [-3.12, -0.91, 28.74], [-5.12, 1.09, 28.52], [-7.46, 1.7, 29.4], [-2.38, 0.78, 31.25], [-3.92, 0.85, 30.02], [-4.94, -0.68, 31.14], [-8.65, -0.14, 31.19], [-7.43, -2.55, 43.21], [-6.87, -0.57, 42.53], [-6.14, -1.76, 40.82], [-8.16, -1.36, 39.98], [-7.43, -2.55, 38.31], [-6.86, -0.57, 37.48], [-6.13, -1.76, 35.79], [-8.16, -1.37, 35.01], [-7.42, -2.55, 33.2], [-6.85, -0.55, 32.91], [-4.85, -0.97, 43.21], [-4.28, 1.02, 42.53], [-3.55, -0.17, 40.82], [-5.57, 0.23, 39.98], [-4.84, -0.96, 38.31], [-4.28, 1.02, 37.48], [-3.55, -0.18, 35.8], [-5.57, 0.21, 35.05], [-4.85, -0.95, 33.2], [-4.31, 1.08, 32.89], [-2.26, 0.62, 43.21], [-1.7, 2.6, 42.53], [-0.96, 1.42, 40.82], [-2.99, 1.81, 39.98], [-2.26, 0.62, 38.31], [-1.69, 2.61, 37.48], [-0.96, 1.41, 35.8], [-2.98, 1.8, 35.06], [-2.28, 0.62, 33.28], [-1.73, 2.6, 32.92], [-8.89, -0.17, 43.21], [-5.41, -2.95, 42.53], [-7.6, 0.62, 40.82], [-6.7, -3.74, 39.98], [-8.89, -0.17, 38.31], [-5.4, -2.95, 37.48], [-7.6, 0.62, 35.8], [-6.71, -3.75, 34.95], [-8.86, -0.18, 33.25], [-5.35, -2.94, 32.83], [-6.31, 1.41, 43.21], [-2.82, -1.36, 42.53], [-5.01, 2.21, 40.82], [-4.11, -2.15, 39.98], [-6.3, 1.42, 38.31], [-2.82, -1.36, 37.48], [-5.01, 2.21, 35.83], [-4.11, -2.14, 35.01], [-6.31, 1.4, 33.37], [-2.78, -1.44, 32.52], [-3.72, 3.0, 43.21], [-0.24, 0.22, 42.53], [-2.43, 3.8, 40.82], [-1.53, -0.57, 39.98], [-3.72, 3.0, 38.31], [-0.23, 0.22, 37.48], [-2.42, 3.8, 35.81], [-1.53, -0.56, 35.0], [-3.7, 2.97, 33.4], [-0.26, 0.11, 32.53]], "relaxed_positions_A": [[-8.24, -2.19, 7.19], [-3.05, 2.54, 7.82], [-1.48, 2.27, 8.72], [-9.04, -0.76, 9.29], [-7.53, -3.07, 9.62], [-2.49, 1.7, 10.33], [-6.31, -0.71, 10.25], [-6.57, -2.32, 11.12], [-8.16, -1.75, 11.88], [-4.31, 0.63, 11.99], [-3.1, 3.02, 12.65], [-1.6, 0.6, 12.67], [-7.8, -4.69, 13.5], [-7.56, -3.05, 14.34], [-9.04, -0.64, 14.35], [-6.37, -0.64, 15.02], [-2.47, 1.71, 15.03], [-2.71, 0.07, 15.86], [-4.28, 0.6, 16.7], [-8.18, -1.75, 16.71], [-1.63, 0.63, 17.38], [-3.07, 2.98, 17.39], [-1.5, 2.45, 18.22], [-9.02, -0.67, 19.06], [-7.58, -3.02, 19.07], [-2.5, 1.74, 19.74], [-6.35, -0.67, 19.75], [-6.59, -2.31, 20.58], [-8.16, -1.78, 21.42], [-4.3, 0.63, 21.43], [-3.09, 3.01, 22.1], [-1.61, 0.6, 22.11], [-7.8, -4.69, 22.94], [-7.56, -3.05, 23.78], [-9.04, -0.64, 23.79], [-6.37, -0.64, 24.46], [-2.47, 1.71, 24.47], [-2.71, 0.07, 25.3], [-4.26, 0.62, 26.15], [-8.23, -1.73, 26.11], [-1.72, 0.7, 26.86], [-3.19, 3.14, 26.87], [-1.61, 2.56, 27.65], [-9.02, -0.46, 28.5], [-7.59, -2.73, 28.4], [-2.77, 2.3, 29.27], [-7.41, -2.47, 31.14], [-6.67, -3.79, 29.75], [-3.25, 4.5, 31.22], [-5.6, 3.14, 31.14], [-5.83, 2.57, 7.19], [-5.47, -2.22, 7.82], [-6.82, 2.27, 8.72], [-3.7, -0.76, 9.29], [-5.12, 1.69, 9.62], [-7.83, 1.7, 10.33], [-3.9, 4.05, 10.25], [-4.16, 2.44, 11.12], [-5.74, 3.01, 11.88], [-9.65, 0.63, 11.99], [-5.52, -1.74, 12.65], [-6.93, 0.6, 12.67], [-5.38, 0.07, 13.5], [-5.14, 1.71, 14.34], [-3.7, -0.64, 14.35], [-3.96, 4.12, 15.02], [-7.81, 1.71, 15.03], [-8.05, 0.07, 15.86], [-9.62, 0.6, 16.7], [-5.76, 3.01, 16.71], [-6.97, 0.63, 17.38], [-5.49, -1.78, 17.39], [-3.92, -2.31, 18.22], [-3.68, -0.67, 19.06], [-5.16, 1.74, 19.07], [-7.83, 1.74, 19.74], [-3.93, 4.09, 19.75], [-4.17, 2.45, 20.58], [-5.74, 2.98, 21.42], [-9.64, 0.63, 21.43], [-5.51, -1.75, 22.1], [-6.95, 0.6, 22.11], [-5.38, 0.07, 22.94], [-5.14, 1.71, 23.78], [-3.7, -0.64, 23.79], [-3.96, 4.12, 24.46], [-7.81, 1.71, 24.47], [-8.05, 0.07, 25.3], [-9.6, 0.64, 26.14], [-5.71, 3.0, 26.15], [-7.01, 0.6, 26.85], [-5.26, -1.63, 27.11], [-6.64, 2.34, 27.77], [-3.21, -0.85, 28.69], [-5.21, 1.17, 28.59], [-7.59, 1.78, 29.33], [-2.33, 0.77, 31.19], [-3.94, 0.9, 30.07], [-4.97, -0.62, 31.05], [-8.62, -0.12, 31.13], [-7.42, -2.54, 43.19], [-6.86, -0.56, 42.5], [-6.13, -1.75, 40.79], [-8.15, -1.35, 39.95], [-7.42, -2.54, 38.28], [-6.85, -0.56, 37.46], [-6.12, -1.75, 35.78], [-8.14, -1.36, 34.98], [-7.42, -2.55, 33.21], [-6.84, -0.55, 32.89], [-4.84, -0.96, 43.19], [-4.27, 1.03, 42.5], [-3.54, -0.16, 40.79], [-5.56, 0.24, 39.95], [-4.83, -0.95, 38.28], [-4.27, 1.03, 37.46], [-3.54, -0.17, 35.78], [-5.56, 0.23, 35.0], [-4.83, -0.93, 33.2], [-4.31, 1.12, 32.73], [-2.25, 0.63, 43.19], [-1.69, 2.61, 42.5], [-0.96, 1.43, 40.79], [-2.98, 1.82, 39.95], [-2.25, 0.63, 38.28], [-1.68, 2.61, 37.46], [-0.95, 1.42, 35.78], [-2.98, 1.81, 35.01], [-2.27, 0.63, 33.26], [-1.72, 2.62, 32.83], [-8.88, -0.16, 43.19], [-5.4, -2.94, 42.5], [-7.59, 0.63, 40.79], [-6.69, -3.73, 39.95], [-8.88, -0.16, 38.28], [-5.39, -2.94, 37.46], [-7.59, 0.63, 35.79], [-6.69, -3.73, 34.93], [-8.85, -0.16, 33.25], [-5.32, -2.92, 32.75], [-6.3, 1.42, 43.19], [-2.81, -1.35, 42.5], [-5.0, 2.22, 40.79], [-4.1, -2.15, 39.95], [-6.29, 1.43, 38.28], [-2.81, -1.35, 37.46], [-5.0, 2.22, 35.8], [-4.1, -2.13, 34.97], [-6.32, 1.42, 33.34], [-2.78, -1.4, 32.49], [-3.71, 3.01, 43.19], [-0.23, 0.23, 42.5], [-2.42, 3.81, 40.79], [-1.52, -0.56, 39.95], [-3.71, 3.01, 38.28], [-0.22, 0.23, 37.46], [-2.41, 3.81, 35.79], [-1.52, -0.55, 34.97], [-3.68, 2.98, 33.36], [-0.25, 0.15, 32.55]], "largest_force_eV_per_A": 0.181}, "notes_on_the_results": {"known_limit": "An outer plane is only partly filled on PdF₄(010) (which keeps F of a plane of F₂). Such a face's bare levels may be far from a real surface's, and so may the line-up where the crystals hardly bond. The crystals have begun to react or mix, which the values include, where atoms have lost at least half of their shortest bonds to their own crystal and are bonded to the other: 1 F of PdF₄ (from Pd to C). Against measurements of liquid metals on crystals with a gap, this method's works of separation did worse than predicting no change. They are those of ideal, clean faces, and can be many times the measured ones, above all on diamond, SiC and nitrides.", "warnings": ["Alone, the slab of PdF₄ has states deep in its gap, as a face that isn't fully reconstructed does. Its bare levels, the dipole and the work may therefore be far from a real surface's.", "The interface has rearranged, moving an atom of F in PdF₄ by 4.7 Å. The work includes that, and another search could end elsewhere."]}, "run_times": ["structure search with the learned potential PET-MAD and D3 (160 atoms): 426 s on 16 vCPUs (AMD EPYC).", "r²SCAN+rVV10 potentials and edges of a bulk crystal in our DFT code (10 atoms): 9 s on 16 vCPUs (AMD EPYC).", "HSE06 band edges of a bulk crystal in our DFT code (10 atoms): 19 s on 16 vCPUs (Intel Xeon).", "r²SCAN+rVV10 relaxation of a slab in our DFT code, 3 runs (60 to 160 atoms): 51 to 831 s each on 16 vCPUs (AMD EPYC).", "r²SCAN+rVV10 single point of a slab in our DFT code, 3 runs (60 to 160 atoms): 51 to 469 s each on 16 vCPUs (AMD EPYC, Intel Xeon)."]}